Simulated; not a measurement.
{"title": "Ordered monolayers of R–SH (R = octadecyl) on bare Co(0001)", "method": "Plane-wave PAW DFT in VASP 6.6.1, at 0 K with no vibrations. rev-vdW-DF2 relaxed the structures, and r²SCAN+rVV10, optB88-vdW and BEEF-vdW are single points on those. The three vdW-DFs use VASP's recommended PAW datasets at 500 eV, and r²SCAN+rVV10 harder ones at 600 eV. The single points have real-space projectors, a dipole correction and on a metal a finer mesh of k-points than the relaxations. Smearing is Gaussian, of 0.15 eV on a metal and otherwise 0.03, and energies are extrapolated to none. At each density, rigid molecules with extended chains were packed from random starts, the learned potential PET-MAD-S with D3 relaxed and varied the best of those, and DFT relaxed the lowest few. The free molecule is the lowest of up to four conformers, with its chain extended. The face is a ferromagnet, with collinear spins.", "known_errors": "This kind of calculation missed our marks against measured monolayers, each of which was compared at its measured density, or else at the one with the lowest energy per molecule. For 33 layers the change of work function was off by 0.5 to 0.6 eV (69 to 87%, by the functional), mostly too negative, which is about as poor as guessing one value. Only 8 of those were measured from a clean face, and there rev-vdW-DF2 was off by 0.4 eV (56%). The tilts of 22 were off by 23° (109%), mostly too large. The thicknesses of 13 were off by 18%, and the densities of 18 by 19%, both mostly too small. The energies are unchecked. A second, harder search of 55 random layers found a packing over 0.1 eV lower for 3 of them, by up to 0.3 eV (16%). It moved their changes of work function, which depend strongly on the packing, by about 0.14 eV (12%) on average, and by up to 1.6 eV. Finer k-points moved 16 layers' energies by at most 0.02 eV (0.3% on average). The layer is a perfect crystal with at most three molecules in its cell, on a flat face. So small a cell can space the heads unevenly, which overstates a layer's crowding. A real layer has disordered chains, domains and pinholes, and may rebuild the face, as thiolates do on Cu, Ag and Au by binding adatoms. The search started from the stated form of the head, with acidic protons free to move, so another form may be lower. No barrier to forming the layer, or to its falling apart, was calculated. The energies leave out the entropy that a gas loses on binding, and any solvent, so they don't by themselves say which density forms. ", "face": {"name": "bare Co(0001)", "made": "The slab was cut from the bulk crystal, with 4 atomic layers. The lowest 2 are held at the bulk's places. It keeps the lattice constants of r²SCAN+rVV10, and was relaxed again in each layer's own cell."}, "molecule": {"formula": "C₁₈H₃₈S", "smiles": "SCCCCCCCCCCCCCCCCCC", "R": "octadecyl"}, "equation": "R–SH → RS* + ½ H₂", "notation": "* marks what is on the face, and a negative energy is downhill from the clean face and the gas. A tilt is from the face's normal, and the thickness runs from the clean face's highest atom to each molecule's highest, both other than H, and is averaged over the cell's molecules. The change of work function is that of the vacuum level over the face, against that under the slab. The change of moment is the whole cell's spin less the clean slab's, and is uncertain by about 0.2 μB, a third of a thiolate's.", "layers": [{"molecules_per_nm²": 5.44, "area_per_molecule_Å²": 18.4, "molecules_in_the_cell": 2, "k_points": "5×10, and 4×7 in r²SCAN+rVV10", "energy_of_the_equation_per_molecule_eV": {"rev-vdW-DF2": -3.15, "r²SCAN+rVV10": -3.17, "optB88-vdW": -3.73, "BEEF-vdW": -2.34}, "energy_per_area_in_rev-vdW-DF2_eV_per_nm²": -17.1, "change_of_work_function_eV": {"rev-vdW-DF2": -1.78, "r²SCAN+rVV10": -1.79, "optB88-vdW": -1.71, "BEEF-vdW": -1.57}, "change_of_moment_per_molecule_μB": {"rev-vdW-DF2": -0.5, "r²SCAN+rVV10": 0.0, "optB88-vdW": -0.5, "BEEF-vdW": -0.4}, "work_function_of_the_clean_slab_eV": {"rev-vdW-DF2": 5.23, "r²SCAN+rVV10": 5.12, "optB88-vdW": 5.24, "BEEF-vdW": 5.14}, "tilt_of_each_tail_degrees": [22, 20], "thickness_Å": 23.5, "gauche_bonds_within_the_cell's_tails": 0, "each_molecule's_bonds_to_the_face_Å": ["S–Co 2.22, S–Co 2.24", "S–Co 2.22, S–Co 2.23, S–Co 2.35"], "packings_relaxed_with_the_potential": 80, "DFT's_other_packings_above_it_eV_per_molecule": [0.05, 0.06]}, {"molecules_per_nm²": 4.76, "area_per_molecule_Å²": 21.0, "molecules_in_the_cell": 1, "k_points": "10×10, and 7×7 in r²SCAN+rVV10", "energy_of_the_equation_per_molecule_eV": {"rev-vdW-DF2": -3.15, "r²SCAN+rVV10": -3.19, "optB88-vdW": -3.71, "BEEF-vdW": -2.15}, "energy_per_area_in_rev-vdW-DF2_eV_per_nm²": -15.0, "change_of_work_function_eV": {"rev-vdW-DF2": -1.86, "r²SCAN+rVV10": -1.93, "optB88-vdW": -1.82, "BEEF-vdW": -1.67}, "change_of_moment_per_molecule_μB": {"rev-vdW-DF2": -0.7, "r²SCAN+rVV10": 0.0, "optB88-vdW": -0.7, "BEEF-vdW": -0.5}, "work_function_of_the_clean_slab_eV": {"rev-vdW-DF2": 5.22, "r²SCAN+rVV10": 5.1, "optB88-vdW": 5.24, "BEEF-vdW": 5.13}, "tilt_of_each_tail_degrees": [38], "thickness_Å": 20.1, "gauche_bonds_within_the_cell's_tails": 0, "each_molecule's_bonds_to_the_face_Å": ["S–Co 2.19, S–Co 2.19, S–Co 2.39"], "packings_relaxed_with_the_potential": 61, "DFT's_other_packings_above_it_eV_per_molecule": [0.01, 0.01]}, {"molecules_per_nm²": 3.81, "area_per_molecule_Å²": 26.3, "molecules_in_the_cell": 1, "k_points": "7×10, and 5×7 in r²SCAN+rVV10", "energy_of_the_equation_per_molecule_eV": {"rev-vdW-DF2": -3.17, "r²SCAN+rVV10": -3.21, "optB88-vdW": -3.7, "BEEF-vdW": -2.31}, "energy_per_area_in_rev-vdW-DF2_eV_per_nm²": -12.1, "change_of_work_function_eV": {"rev-vdW-DF2": -1.78, "r²SCAN+rVV10": -1.86, "optB88-vdW": -1.75, "BEEF-vdW": -1.61}, "change_of_moment_per_molecule_μB": {"rev-vdW-DF2": -0.5, "r²SCAN+rVV10": 0.1, "optB88-vdW": -0.6, "BEEF-vdW": -0.4}, "work_function_of_the_clean_slab_eV": {"rev-vdW-DF2": 5.22, "r²SCAN+rVV10": 5.11, "optB88-vdW": 5.24, "BEEF-vdW": 5.13}, "tilt_of_each_tail_degrees": [49], "thickness_Å": 16.8, "gauche_bonds_within_the_cell's_tails": 0, "each_molecule's_bonds_to_the_face_Å": ["S–Co 2.21, S–Co 2.24, S–Co 2.28"], "packings_relaxed_with_the_potential": 59, "DFT's_other_packings_above_it_eV_per_molecule": [0.0, 0.01]}], "between_the_densities": {"molecules_per_nm²_with_the_lowest_energy_per_molecule": {"rev-vdW-DF2": 3.81, "r²SCAN+rVV10": 3.81, "optB88-vdW": 5.44, "BEEF-vdW": 5.44}, "one_density_is_within_0.05_eV_of_the_lowest_in_every_method": true, "energy_of_each_added_molecule_eV": {"from 3.81 to 4.76 per nm²": {"rev-vdW-DF2": -3.1, "r²SCAN+rVV10": -3.1, "optB88-vdW": -3.8, "BEEF-vdW": -1.5}, "from 4.76 to 5.44 per nm²": {"rev-vdW-DF2": -3.2, "r²SCAN+rVV10": -3.1, "optB88-vdW": -3.9, "BEEF-vdW": -3.7}}, "note": "An added molecule's energy is a small difference between two layers, which magnifies their errors several times."}, "structure_of_one_layer": {"molecules_per_nm²": 4.76, "cell_Å": [[2.463, 4.267, 0.0], [-4.927, 0.0, 0.0], [0.0, 0.0, 48.0]], "atoms_Å": ["Co -2.46 1.42 1.00 held", "Co -1.23 0.71 3.00 held", "Co -2.45 1.41 5.03", "Co -1.25 0.69 7.00", "Co 0.00 1.42 1.00 held", "Co -3.69 0.71 3.00 held", "Co 0.01 1.42 5.04", "Co -3.67 0.70 6.98", "Co -1.23 3.56 1.00 held", "Co 0.00 2.84 3.00 held", "Co -1.22 3.55 5.03", "Co 0.02 2.87 7.00", "Co 1.23 3.56 1.00 held", "Co -2.46 2.84 3.00 held", "Co 1.23 3.56 5.02", "Co -2.45 2.84 6.93", "S 2.29 5.78 8.72", "C 1.38 6.47 10.19", "C 0.49 5.43 10.83", "C -0.12 5.93 12.14", "C -1.08 4.93 12.78", "C -1.64 5.42 14.11", "C -2.61 4.43 14.76", "C -3.14 4.91 16.11", "C -4.11 3.93 16.77", "C -4.63 4.41 18.12", "C -5.59 3.43 18.79", "C -6.10 3.92 20.14", "C -7.06 2.95 20.82", "C -7.56 3.44 22.18", "C -8.52 2.48 22.87", "C -9.00 2.98 24.23", "C -9.95 2.02 24.95", "C -10.40 2.53 26.31", "C -11.33 1.56 27.05", "H 2.17 6.82 10.88", "H 0.81 7.35 9.83", "H 1.08 4.51 11.02", "H -0.31 5.15 10.11", "H -0.65 6.88 11.95", "H 0.69 6.18 12.85", "H -0.56 3.97 12.93", "H -1.91 4.72 12.08", "H -0.81 5.62 14.81", "H -2.15 6.39 13.97", "H -3.46 4.24 14.07", "H -2.10 3.46 14.89", "H -3.65 5.89 15.98", "H -2.30 5.10 16.79", "H -4.96 3.74 16.09", "H -3.61 2.95 16.90", "H -5.13 5.39 17.99", "H -3.77 4.60 18.79", "H -6.45 3.24 18.12", "H -5.09 2.45 18.92", "H -5.24 4.11 20.81", "H -6.60 4.90 20.01", "H -7.93 2.76 20.16", "H -6.57 1.97 20.95", "H -8.06 4.43 22.05", "H -6.70 3.63 22.84", "H -8.02 1.50 22.99", "H -9.39 2.29 22.21", "H -8.12 3.18 24.87", "H -9.50 3.96 24.10", "H -10.83 1.83 24.31", "H -9.45 1.04 25.07", "H -10.91 3.50 26.18", "H -9.51 2.74 26.94", "H -11.65 1.96 28.02", "H -10.82 0.60 27.23", "H -12.23 1.35 26.45"]}, "run_times": ["rev-vdW-DF2 relaxation of a molecule in VASP, with the learned potential PET-MAD-S choosing the steps, 2 runs (57 atoms): 484 to 577 s each on 32 vCPUs (AMD EPYC).", "single points of a molecule in VASP, in rev-vdW-DF2, optB88-vdW, BEEF-vdW (57 atoms): 556 s on 32 vCPUs (AMD EPYC).", "single points of a molecule in VASP, in r²SCAN+rVV10 (57 atoms): 564 s on 32 vCPUs (AMD EPYC).", "rev-vdW-DF2 relaxation of a molecule in VASP, with the learned potential PET-MAD-S choosing the steps (2 atoms): 160 s on 8 vCPUs (AMD EPYC).", "single points of a molecule in VASP, in rev-vdW-DF2, optB88-vdW, BEEF-vdW (2 atoms): 206 s on 8 vCPUs (AMD EPYC).", "single points of a molecule in VASP, in r²SCAN+rVV10 (2 atoms): 183 s on 8 vCPUs (AMD EPYC).", "search over packings with the learned potential PET-MAD-S and D3 (140 atoms): 473 s on 32 vCPUs (Intel Xeon).", "rev-vdW-DF2 relaxation in VASP, with the learned potential PET-MAD-S choosing the steps, 10 runs (72 to 140 atoms): 7,035 to 34,271 s each on 32 vCPUs (AMD EPYC, Intel Xeon).", "rev-vdW-DF2 relaxation in VASP, with the learned potential PET-MAD-S choosing the steps, 7 runs (16 to 28 atoms): 1,958 to 11,670 s each on 16 vCPUs (AMD EPYC).", "single points in VASP, in rev-vdW-DF2, optB88-vdW, BEEF-vdW, with spin, 8 runs (16 to 140 atoms): 1,749 to 14,923 s each on 32 vCPUs (AMD EPYC).", "single points in VASP, in r²SCAN+rVV10, with spin, 6 runs (16 to 140 atoms): 5,676 to 33,881 s each on 32 vCPUs (AMD EPYC).", "search over packings with the learned potential PET-MAD-S and D3, 2 runs (72 to 76 atoms): 290 to 338 s each on 16 vCPUs (AMD EPYC)."]}